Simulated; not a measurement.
{"material": "I-42m Cu₂HgSiTe₄(110) on P2₁/c Pb₂O₃(10-1)", "family": "junctions of semiconductors and insulators", "design": {"substrate": "Pb2O3", "film": "Cu2HgSiTe4", "fit": 1}, "method": "One abrupt interface between two stoichiometric slabs in vacuum, at 0 K, with the film strained to the substrate. Indices are on the axes of each space group's standard setting. Each crystal was relaxed beforehand in r²SCAN+rVV10 in VASP. The learned potential PET-MAD ranked its faces and endings, and with D3 chose the arrangement, and but for magnetic metals and some other magnets set the film's thinning and inner displacements and each slab's far face, which DFT holds as they are. r²SCAN+rVV10 in our DFT code (PAW, 480 eV, dipole correction) relaxed up to 6 Å on each side of the interface, and the same atoms of each slab alone, for up to three pairs of endings. The values are those of the pair with the highest work of separation less the cost of its two cuts, which is the potential's less what the bare slabs gain in DFT. Band edges are those of the unstrained bulk crystals in HSE06, plus any spin–orbit shift from r²SCAN in VASP, lined up by the atoms' potentials in each slab's middle, and followed to the interface along any field there.", "check_against_measurements": {"summary": "The valence offsets were compared with published measurements on 103 pairs, whatever face was measured, and the conduction offsets on 40, many of them derived from measured gaps. They were 0.91 and 0.93 eV off (root mean square). Half of the valence offsets were within 0.38 eV, but 19 missed by over 1 eV, and the worst by 3.9 eV. Sorted afterwards, those with a face that is said to be made neutral by a partly filled plane, or with a warning of a field, did no better than predicting no change, and those with a gap of over 6 eV were about 1.2 eV off. The work and the dipole are unchecked. About a fifth of the library was added after this comparison: most of its magnets, ordered alloys and semimetals, every crystal of over 24 atoms, and those with Pr, Nd or a noble gas.", "properties": {"valence offset": {"bar": "missed, with a mean error in a change of 0.92 eV, against a bar of 0.35 and 1.76 for predicting no change", "least_change_taken_as_resolved": "0.95 eV"}, "conduction offset": {"bar": "missed, with a mean error in a change of 0.70 eV, against a bar of 0.35 and 1.42 for predicting no change", "least_change_taken_as_resolved": "0.95 eV"}}}, "known_limit": "Our DFT code often warns that a k-mesh, which is shifted off Γ, lacks the crystal's symmetry. For 107 bulk crystals with that warning, the HSE06 gaps were within 0.1 eV of VASP's. Its effect on the slabs is untested.", "warnings": ["Spin–orbit coupling may close or invert Cu₂HgSiTe₄'s gap, which these edges don't allow for, so they may be out by a few tenths of an eV.", "Nothing tests how far the two crystals would react in time, or whether this interface could be grown. Other faces, endings or oxygen contents can give very different values."], "caution": "Some of these results are doubtful; see the notes after them.", "substrate": {"formula": "Pb2O3", "space_group": "P2_1/c", "lattice_lengths_A": [7.562, 5.659, 7.824], "face": "(10-1)", "cells_in_the_ending": 1, "outer_planes_before_relaxing": "O, O₂ at 0.5 Å, Pb₂ at 1.1 Å, Pb₂ at 1.5 Å", "on_the_relaxed_bare_face": "each element's outermost atom lies at a depth of 0.0 Å for O and 0.9 Å for Pb", "hse06_gap_eV": 1.99, "r2scan_rvv10_gap_without_spin_orbit_coupling_eV": 1.41, "spin_orbit_coupling_included": true, "bare_ionisation_energy_eV": 6.59, "bare_electron_affinity_eV": 4.6}, "film": {"formula": "Cu2HgSiTe4", "space_group": "I-42m", "lattice_lengths_A": [6.121, 6.121, 11.793], "face": "(110)", "cells_in_the_ending": 1, "outer_planes_before_relaxing": "CuTe, HgSiTe₂ at 2.2 Å (the cut goes through a plane of Cu₂Te₂, and leaves it partly filled, with CuTe)", "on_the_relaxed_bare_face": "each element's outermost atom lies at a depth of 0.0 Å for Te, 0.8 Å for Cu, 2.2 Å for Si and 2.9 Å for Hg", "note": "The lattice lengths are the unstrained crystal's, and the bare levels the strained film's.", "hse06_gap_eV": 0.69, "r2scan_rvv10_gap_without_spin_orbit_coupling_eV": 0.3, "spin_orbit_coupling_included": true, "bare_ionisation_energy_eV": 5.18, "bare_electron_affinity_eV": 4.49}, "fit": "2 cells of Cu₂HgSiTe₄(110) on 2 of Pb₂O₃(10-1), with [1-10] along [101], in 96.1 Å² and 236 atoms; the film is strained by −1.9% and −4.0% in the plane and +2.9% along its normal", "values": {"valence_offset_eV": 1.21, "conduction_offset_eV": -0.08, "work_of_separation_J_per_m2": 0.71, "shortest_distance_across_A": 1.84, "interface_dipole_eV": -0.2, "alignment": "between types I and II, as the two conduction edges are nearly level"}, "standard_errors": {}, "definitions": {"valence_offset_eV": "The film's valence edge less the substrate's.", "conduction_offset_eV": "The film's conduction edge less the substrate's.", "work_of_separation_J_per_m2": "The energy to part the interface into two relaxed slabs, with the film still strained.", "shortest_distance_across_A": "The shortest distance between an atom of the substrate and one of the film.", "interface_dipole_eV": "How far joining raises the film's levels against the substrate's, from where a common vacuum level puts them."}, "search": ["the learned potential PET-MAD, with D3's dispersion, relaxed 32 placings, and has a work of separation of 0.70 J/m² for this one", "Pb₂O₃ ends, before relaxing and in one cell of its face, in O, O₂ at 0.5 Å, Pb₂ at 1.1 Å, Pb₂ at 1.5 Å", "Cu₂HgSiTe₄ ends, before relaxing and in one cell of its face, in CuTe, HgSiTe₂ at 2.2 Å (the cut goes through a plane of Cu₂Te₂, and leaves it partly filled, with CuTe)"], "other_endings": [], "bonding": "shortest distance across 1.84 Å (Cu–O, the film's atom first); contacts within 1.17 times their covalent radii and 0.7 Å of both atoms' shortest: Cu–O 2.1 per nm² at 1.84–1.87 Å, Te–O 1.0 per nm² at 1.97 Å", "structure": {"cell_A": [[0.0, 8.49, 0.0], [-11.317, 0.0, 0.0], [0.0, 0.0, 64.0]], "symbols": "O O O Pb Pb Pb Pb O O O O O O Pb Pb Pb Pb O O O O O O Pb Pb Pb Pb O O O O O O Pb Pb Pb Pb O O O O O O Pb Pb Pb Pb O O O O O O Pb Pb Pb Pb O O O O O O Pb Pb Pb Pb O O O O O O Pb Pb Pb Pb O O O O O O Pb Pb Pb Pb O O O O O O Pb Pb Pb Pb O O O O O O Pb Pb Pb Pb O O O O O O Pb Pb Pb Pb O O O O O O Pb Pb Pb Pb O O O O O O Pb Pb Pb Pb O O O Cu Te Hg Si Te Te Te Cu Cu Te Hg Si Te Te Te Cu Cu Te Hg Si Te Te Te Cu Cu Te Hg Si Te Te Te Cu Cu Te Hg Si Te Te Te Cu Cu Te Hg Si Te Te Te Cu Cu Te Hg Si Te Te Te Cu Cu Te Hg Si Te Te Te Cu Cu Te Hg Si Te Te Te Cu Cu Te Hg Si Te Te Te Cu Cu Te Hg Si Te Te Te Cu Cu Te Hg Si Te Te Te Cu", "substrate_atoms": 140, "positions_from_the_learned_potential_A": [[-3.43, 5.74, 7.22], [-0.67, 4.03, 7.45], [-3.62, 2.29, 7.77], [-1.53, 1.86, 8.17], [-1.59, 5.79, 8.24], [-4.38, 4.14, 8.34], [-4.35, 7.99, 8.32], [-2.13, 7.78, 8.84], [-5.36, 6.04, 9.23], [-2.62, 4.65, 9.74], [-5.31, 3.17, 10.13], [-2.24, 1.76, 10.49], [-4.9, 0.1, 10.61], [-1.41, 8.08, 11.19], [-1.43, 3.64, 11.3], [-4.21, 1.86, 11.56], [-4.19, 5.86, 11.64], [-0.73, 5.43, 12.15], [-3.35, 3.71, 12.33], [-0.38, 2.35, 12.75], [-3.21, 0.83, 13.3], [-0.52, 7.97, 13.72], [-3.55, 6.28, 13.97], [-1.36, 5.81, 14.42], [-1.39, 1.36, 14.45], [-4.27, 8.08, 14.81], [-4.3, 3.63, 14.84], [-2.11, 3.16, 15.29], [-5.14, 1.46, 15.54], [-2.45, 0.11, 15.96], [-5.28, 7.08, 16.51], [-2.31, 5.73, 16.93], [-4.94, 4.04, 17.17], [-1.47, 3.57, 17.63], [-1.44, 7.61, 17.66], [-4.22, 5.84, 18.02], [-4.19, 1.39, 18.04], [-0.72, 0.91, 18.5], [-3.35, 7.71, 18.75], [-0.38, 6.36, 19.17], [-3.21, 4.84, 19.72], [-0.52, 3.49, 20.13], [-3.55, 1.8, 20.38], [-1.36, 1.32, 20.84], [-1.39, 5.36, 20.86], [-4.27, 3.6, 21.22], [-4.3, 7.64, 21.25], [-2.11, 7.16, 21.71], [-5.14, 5.47, 21.95], [-2.45, 4.12, 22.37], [-5.28, 2.6, 22.92], [-2.31, 1.25, 23.34], [-4.96, 8.02, 23.57], [-1.48, 7.58, 24.04], [-1.41, 3.15, 24.08], [-4.23, 1.36, 24.35], [-4.13, 5.42, 24.36], [-0.75, 4.94, 25.04], [-3.35, 3.24, 25.16], [-0.34, 1.93, 25.61], [-3.19, 0.45, 26.02], [-0.47, 7.55, 26.39], [-3.62, 5.86, 26.76], [-1.44, 5.7, 27.35], [-1.34, 0.84, 27.2], [-4.24, 7.77, 27.52], [-4.25, 3.13, 27.42], [-2.16, 2.6, 28.12], [-5.06, 1.09, 28.31], [-2.35, 7.83, 28.51], [-9.09, 5.74, 7.22], [-6.33, 4.03, 7.45], [-9.28, 2.29, 7.77], [-7.19, 1.86, 8.17], [-7.25, 5.79, 8.24], [-10.04, 4.14, 8.34], [-10.01, 7.99, 8.32], [-7.79, 7.78, 8.84], [-11.02, 6.04, 9.23], [-8.28, 4.65, 9.74], [-10.97, 3.17, 10.13], [-7.9, 1.76, 10.49], [-10.55, 0.1, 10.61], [-7.07, 8.08, 11.19], [-7.09, 3.64, 11.3], [-9.87, 1.86, 11.56], [-9.85, 5.86, 11.64], [-6.38, 5.43, 12.15], [-9.0, 3.71, 12.33], [-6.04, 2.35, 12.75], [-8.87, 0.83, 13.3], [-6.18, 7.97, 13.72], [-9.21, 6.28, 13.97], [-7.02, 5.81, 14.42], [-7.05, 1.36, 14.45], [-9.93, 8.08, 14.81], [-9.96, 3.63, 14.84], [-7.77, 3.16, 15.29], [-10.8, 1.46, 15.54], [-8.11, 0.11, 15.96], [-10.94, 7.08, 16.51], [-7.97, 5.73, 16.93], [-10.6, 4.04, 17.17], [-7.13, 3.57, 17.63], [-7.1, 7.61, 17.66], [-9.88, 5.84, 18.02], [-9.85, 1.39, 18.04], [-6.38, 0.91, 18.5], [-9.0, 7.71, 18.75], [-6.04, 6.36, 19.17], [-8.87, 4.84, 19.72], [-6.18, 3.49, 20.13], [-9.21, 1.8, 20.38], [-7.02, 1.32, 20.84], [-7.05, 5.36, 20.86], [-9.93, 3.6, 21.22], [-9.96, 7.64, 21.25], [-7.77, 7.16, 21.71], [-10.8, 5.47, 21.95], [-8.11, 4.12, 22.37], [-10.94, 2.6, 22.92], [-7.97, 1.25, 23.34], [-10.58, 8.02, 23.6], [-7.12, 7.59, 24.03], [-7.11, 3.12, 24.05], [-9.87, 1.29, 24.48], [-9.91, 5.48, 24.44], [-6.36, 4.94, 24.85], [-9.06, 3.2, 25.14], [-5.99, 1.93, 25.56], [-8.97, 0.45, 26.34], [-6.14, 7.61, 26.53], [-9.03, 5.56, 26.71], [-6.85, 5.31, 27.06], [-7.05, 1.01, 27.35], [-9.76, 7.45, 27.96], [-9.72, 3.39, 27.37], [-7.6, 2.99, 27.82], [-11.02, 1.02, 28.73], [-7.84, 8.33, 28.94], [-6.99, 2.11, 55.93], [-5.53, 0.4, 56.78], [-9.66, 0.45, 53.84], [-10.09, 4.99, 54.61], [-8.51, 3.01, 54.27], [-8.3, 6.78, 54.74], [-5.84, 0.72, 52.46], [-1.77, 2.95, 52.36], [-7.16, 2.85, 52.13], [-0.33, 0.82, 51.95], [-10.08, 5.02, 49.98], [-10.07, 0.78, 49.98], [-8.49, 7.32, 49.98], [-8.48, 2.72, 49.98], [-0.24, 0.77, 47.94], [-7.26, 2.89, 47.76], [-1.61, 2.89, 47.76], [-5.91, 0.76, 47.57], [-10.08, 0.78, 45.52], [-10.07, 5.02, 45.53], [-8.49, 3.08, 45.53], [-8.48, 6.97, 45.53], [-5.9, 0.77, 43.49], [-1.6, 2.89, 43.3], [-1.61, 7.13, 43.3], [-0.25, 0.76, 43.11], [-10.08, 5.02, 41.07], [-10.07, 0.78, 41.08], [-8.49, 7.32, 41.08], [-8.48, 2.72, 41.07], [-0.24, 0.77, 39.04], [-7.26, 2.89, 38.85], [-1.61, 2.89, 38.85], [-5.91, 0.76, 38.66], [-10.08, 0.78, 36.62], [-10.07, 5.02, 36.62], [-8.49, 3.08, 36.63], [-8.48, 6.97, 36.62], [-6.0, 0.85, 34.64], [-1.54, 2.88, 34.42], [-7.48, 2.97, 34.21], [-0.19, 0.75, 34.19], [-9.5, 4.84, 32.77], [-9.94, 0.78, 32.19], [-8.35, 7.31, 32.08], [-8.27, 2.61, 31.75], [-0.5, 0.53, 30.48], [-6.9, 7.01, 29.81], [-1.33, 6.35, 55.93], [-11.19, 4.65, 56.78], [-4.0, 4.7, 53.84], [-4.43, 0.75, 54.61], [-2.86, 7.25, 54.27], [-2.64, 2.54, 54.74], [-0.18, 4.97, 52.46], [-7.43, 7.2, 52.36], [-1.51, 7.09, 52.13], [-5.99, 5.07, 51.95], [-4.42, 0.78, 49.98], [-4.42, 5.02, 49.98], [-2.83, 3.08, 49.98], [-2.83, 6.97, 49.98], [-5.9, 5.01, 47.94], [-1.6, 7.14, 47.76], [-7.27, 7.13, 47.76], [-0.25, 5.01, 47.57], [-4.42, 5.02, 45.52], [-4.42, 0.78, 45.53], [-2.83, 7.32, 45.53], [-2.83, 2.72, 45.53], [-0.24, 5.01, 43.49], [-7.26, 7.14, 43.3], [-7.27, 2.89, 43.3], [-5.91, 5.01, 43.11], [-4.42, 0.78, 41.07], [-4.42, 5.02, 41.08], [-2.83, 3.08, 41.08], [-2.83, 6.97, 41.07], [-5.9, 5.01, 39.04], [-1.6, 7.14, 38.85], [-7.27, 7.13, 38.85], [-0.25, 5.01, 38.66], [-4.42, 5.02, 36.62], [-4.42, 0.78, 36.62], [-2.83, 7.32, 36.63], [-2.83, 2.72, 36.62], [-0.26, 5.07, 34.61], [-7.29, 7.17, 34.38], [-1.72, 7.18, 34.29], [-5.95, 5.02, 34.31], [-4.04, 0.55, 32.7], [-4.48, 5.04, 32.27], [-2.87, 3.08, 32.23], [-2.71, 6.79, 31.96], [-5.84, 4.84, 30.25], [-2.13, 2.54, 29.97]], "relaxed_positions_A": [[-3.43, 5.74, 7.22], [-0.67, 4.03, 7.45], [-3.62, 2.29, 7.77], [-1.53, 1.86, 8.17], [-1.59, 5.79, 8.24], [-4.38, 4.14, 8.34], [-4.35, 7.99, 8.32], [-2.13, 7.78, 8.84], [-5.36, 6.04, 9.23], [-2.62, 4.65, 9.74], [-5.31, 3.17, 10.13], [-2.24, 1.76, 10.49], [-4.9, 0.1, 10.61], [-1.41, 8.08, 11.19], [-1.43, 3.64, 11.3], [-4.21, 1.86, 11.56], [-4.19, 5.86, 11.64], [-0.73, 5.43, 12.15], [-3.35, 3.71, 12.33], [-0.38, 2.35, 12.75], [-3.21, 0.83, 13.3], [-0.52, 7.97, 13.72], [-3.55, 6.28, 13.97], [-1.36, 5.81, 14.42], [-1.39, 1.36, 14.45], [-4.27, 8.08, 14.81], [-4.3, 3.63, 14.84], [-2.11, 3.16, 15.29], [-5.14, 1.46, 15.54], [-2.45, 0.11, 15.96], [-5.28, 7.08, 16.51], [-2.31, 5.73, 16.93], [-4.94, 4.04, 17.17], [-1.47, 3.57, 17.63], [-1.44, 7.61, 17.66], [-4.22, 5.84, 18.02], [-4.19, 1.39, 18.04], [-0.72, 0.91, 18.5], [-3.35, 7.71, 18.75], [-0.38, 6.36, 19.17], [-3.21, 4.84, 19.72], [-0.52, 3.49, 20.13], [-3.55, 1.8, 20.38], [-1.36, 1.32, 20.84], [-1.39, 5.36, 20.86], [-4.27, 3.6, 21.22], [-4.3, 7.64, 21.25], [-2.11, 7.16, 21.71], [-5.14, 5.47, 21.95], [-2.45, 4.12, 22.37], [-5.28, 2.6, 22.92], [-2.31, 1.25, 23.34], [-4.96, 8.03, 23.55], [-1.49, 7.57, 24.04], [-1.42, 3.15, 24.09], [-4.23, 1.35, 24.37], [-4.14, 5.4, 24.4], [-0.73, 4.93, 25.02], [-3.35, 3.23, 25.17], [-0.36, 1.92, 25.6], [-3.22, 0.41, 26.04], [-0.47, 7.53, 26.36], [-3.61, 5.85, 26.74], [-1.45, 5.72, 27.36], [-1.35, 0.81, 27.17], [-4.28, 7.73, 27.56], [-4.21, 3.11, 27.48], [-2.15, 2.54, 28.13], [-5.07, 1.08, 28.3], [-2.34, 7.78, 28.47], [-9.09, 5.74, 7.22], [-6.33, 4.03, 7.45], [-9.28, 2.29, 7.77], [-7.19, 1.86, 8.17], [-7.25, 5.79, 8.24], [-10.04, 4.14, 8.34], [-10.01, 7.99, 8.32], [-7.79, 7.78, 8.84], [-11.02, 6.04, 9.23], [-8.28, 4.65, 9.74], [-10.97, 3.17, 10.13], [-7.9, 1.76, 10.49], [-10.55, 0.1, 10.61], [-7.07, 8.08, 11.19], [-7.09, 3.64, 11.3], [-9.87, 1.86, 11.56], [-9.85, 5.86, 11.64], [-6.38, 5.43, 12.15], [-9.0, 3.71, 12.33], [-6.04, 2.35, 12.75], [-8.87, 0.83, 13.3], [-6.18, 7.97, 13.72], [-9.21, 6.28, 13.97], [-7.02, 5.81, 14.42], [-7.05, 1.36, 14.45], [-9.93, 8.08, 14.81], [-9.96, 3.63, 14.84], [-7.77, 3.16, 15.29], [-10.8, 1.46, 15.54], [-8.11, 0.11, 15.96], [-10.94, 7.08, 16.51], [-7.97, 5.73, 16.93], [-10.6, 4.04, 17.17], [-7.13, 3.57, 17.63], [-7.1, 7.61, 17.66], [-9.88, 5.84, 18.02], [-9.85, 1.39, 18.04], [-6.38, 0.91, 18.5], [-9.0, 7.71, 18.75], [-6.04, 6.36, 19.17], [-8.87, 4.84, 19.72], [-6.18, 3.49, 20.13], [-9.21, 1.8, 20.38], [-7.02, 1.32, 20.84], [-7.05, 5.36, 20.86], [-9.93, 3.6, 21.22], [-9.96, 7.64, 21.25], [-7.77, 7.16, 21.71], [-10.8, 5.47, 21.95], [-8.11, 4.12, 22.37], [-10.94, 2.6, 22.92], [-7.97, 1.25, 23.34], [-10.63, 8.04, 23.55], [-7.11, 7.58, 24.05], [-7.12, 3.11, 24.05], [-9.88, 1.28, 24.47], [-9.9, 5.47, 24.45], [-6.36, 4.92, 24.85], [-9.08, 3.21, 25.11], [-6.01, 1.92, 25.53], [-8.97, 0.42, 26.29], [-6.14, 7.6, 26.46], [-9.02, 5.52, 26.71], [-6.85, 5.26, 27.07], [-7.05, 1.01, 27.29], [-9.73, 7.43, 27.93], [-9.76, 3.37, 27.35], [-7.63, 2.99, 27.72], [-10.98, 0.98, 28.71], [-7.85, 8.36, 28.88], [-6.95, 2.18, 55.96], [-5.49, 0.47, 56.81], [-9.62, 0.52, 53.87], [-10.05, 5.06, 54.64], [-8.48, 3.08, 54.31], [-8.26, 6.85, 54.78], [-5.8, 0.79, 52.49], [-1.73, 3.02, 52.39], [-7.13, 2.91, 52.17], [-0.29, 0.89, 51.98], [-10.04, 5.09, 50.01], [-10.03, 0.85, 50.02], [-8.45, 7.39, 50.02], [-8.44, 2.79, 50.02], [-0.21, 0.84, 47.98], [-7.22, 2.96, 47.79], [-1.57, 2.96, 47.79], [-5.87, 0.83, 47.6], [-10.04, 0.84, 45.56], [-10.03, 5.09, 45.57], [-8.45, 3.14, 45.57], [-8.44, 7.04, 45.56], [-5.86, 0.84, 43.52], [-1.56, 2.96, 43.34], [-1.57, 7.2, 43.34], [-0.21, 0.83, 43.15], [-10.04, 5.09, 41.11], [-10.03, 0.85, 41.11], [-8.45, 7.39, 41.11], [-8.44, 2.79, 41.11], [-0.21, 0.84, 39.07], [-7.22, 2.96, 38.88], [-1.57, 2.96, 38.89], [-5.87, 0.83, 38.69], [-10.04, 0.84, 36.65], [-10.03, 5.09, 36.66], [-8.45, 3.14, 36.66], [-8.44, 7.04, 36.66], [-5.97, 0.87, 34.68], [-1.54, 2.93, 34.42], [-7.39, 2.98, 34.28], [-0.17, 0.82, 34.24], [-9.52, 5.02, 32.73], [-9.95, 0.88, 32.21], [-8.32, 7.43, 32.09], [-8.28, 2.72, 31.86], [-0.45, 0.47, 30.45], [-6.79, 7.16, 29.78], [-1.29, 6.42, 55.96], [-11.15, 4.71, 56.81], [-3.96, 4.77, 53.87], [-4.39, 0.81, 54.64], [-2.82, 7.32, 54.31], [-2.6, 2.61, 54.78], [-0.14, 5.04, 52.49], [-7.39, 7.27, 52.39], [-1.47, 7.16, 52.17], [-5.95, 5.13, 51.98], [-4.38, 0.84, 50.01], [-4.38, 5.09, 50.02], [-2.79, 3.14, 50.02], [-2.79, 7.04, 50.02], [-5.86, 5.08, 47.98], [-1.56, 7.21, 47.79], [-7.23, 7.2, 47.79], [-0.21, 5.08, 47.6], [-4.38, 5.09, 45.56], [-4.38, 0.85, 45.57], [-2.79, 7.39, 45.57], [-2.79, 2.79, 45.56], [-0.21, 5.08, 43.52], [-7.22, 7.21, 43.34], [-7.23, 2.96, 43.34], [-5.87, 5.08, 43.15], [-4.38, 0.84, 41.11], [-4.38, 5.09, 41.11], [-2.79, 3.14, 41.11], [-2.79, 7.04, 41.11], [-5.86, 5.08, 39.07], [-1.56, 7.21, 38.88], [-7.23, 7.2, 38.89], [-0.21, 5.08, 38.69], [-4.38, 5.09, 36.65], [-4.38, 0.85, 36.66], [-2.79, 7.39, 36.66], [-2.79, 2.79, 36.66], [-0.23, 5.09, 34.63], [-7.27, 7.19, 34.39], [-1.62, 7.22, 34.39], [-5.92, 5.06, 34.34], [-4.04, 0.75, 32.7], [-4.44, 5.13, 32.3], [-2.78, 3.19, 32.2], [-2.71, 6.93, 32.12], [-5.71, 5.02, 30.19], [-2.03, 2.43, 30.0]], "largest_force_eV_per_A": 0.068}, "notes_on_the_results": {"warnings": ["Cu₂HgSiTe₄'s bare levels, and so the dipole, are those of its partly filled plane, and may be far from a real surface's. So may the line-up, where the crystals hardly bond."]}, "run_times": ["structure search with the learned potential PET-MAD and D3 (236 atoms): 549 s on 16 vCPUs (AMD EPYC).", "r²SCAN+rVV10 potentials and edges of a bulk crystal in our DFT code, 2 runs (8 to 20 atoms): 10 to 25 s each on 16 vCPUs (AMD EPYC, Intel Xeon).", "HSE06 band edges of a bulk crystal in our DFT code (20 atoms): 13 s on 60 vCPUs (AMD EPYC).", "HSE06 band edges of a bulk crystal in our DFT code (8 atoms): 24 s on 16 vCPUs (AMD EPYC).", "r²SCAN+rVV10 relaxation of a slab in our DFT code, 3 runs (96 to 236 atoms): 141 to 2,770 s each on 16 vCPUs (AMD EPYC, Intel Xeon).", "r²SCAN+rVV10 single point of a slab in our DFT code (236 atoms): 242 s on 60 vCPUs (AMD EPYC).", "r²SCAN+rVV10 single point of a slab in our DFT code, 2 runs (96 to 140 atoms): 200 to 293 s each on 16 vCPUs (Intel Xeon)."]}